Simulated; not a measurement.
{"formula": "Fr2TaBr6", "space_group": "Fm-3m", "property": "relaxed structure and formation energy", "method": {"name": "r²SCAN+rVV10", "program": "dft", "known_error": "On compounds with a large volume per atom in our tests, it missed measured formation enthalpies by 0.06 eV per atom and volumes by 1.7% on average."}, "notes": ["A learned potential took the relaxation's first steps, and DFT finished it. No distortion of lower symmetry was looked for, except any that an order of spins or orbitals brings, so the crystal may be unstable against one.", "The values with spin–orbit coupling rest on a further run, with no atom moved and the spins started along c. All the others leave it out.", "The hull is built from a list of measured and predicted phases of these elements, in the same method. Most of those were relaxed by a learned potential and then loosely by DFT, which in a few left the potential's cell as it was.", "The formation energy is relative to bcc Fr (a calculated form, as the solid has never been made), bcc Ta and solid Br₂.", "Our list of phases has no other structure of this formula, so none was compared.", "Nearly all the compounds of Fr from which the hull is built are copies of like elements' compounds, so a missing competing phase is likelier than usual.", "Francium has no stable isotope, so this crystal is radioactive.", "Without a U, the gap in r²SCAN+rVV10 of a compound with moments on an open d shell can be several times too narrow.", "The magnetic orders were compared without spin–orbit coupling, which is strong on Ta, and can change which is lowest.", "r²SCAN+rVV10 can choose the wrong magnetic order, or give one to a crystal that really has none."], "caution": "Some of these results are doubtful; see the notes after them.", "values": {"formation_energy_eV_per_atom": -1.543, "energy_above_hull_meV_per_atom": 0, "band_gap_eV": 0.38, "gap_is_direct": false, "least_direct_gap_eV": 0.47, "density_g_per_cm3": 5.82, "volume_Å3_per_atom": 35.05, "magnetic_order": "ferromagnetic", "kind_of_order_is_decided_in_this_method": true, "net_moment_μB_per_formula_unit": 1.0, "formation_energy_with_spin_orbit_eV_per_atom": -1.541, "band_gap_with_spin_orbit_eV": 0.33, "dimensions_of_bonding": 3, "is_polar": false, "nearest_neighbours_Å": {"Ta–Br": 2.58, "Fr–Br": 3.82}, "neighbours": {"Fr": "12 Br at 3.82 Å [FrBr₁₂ cuboctahedron]", "Ta": "6 Br at 2.58 Å [TaBr₆ octahedron]", "Br": "1 Ta at 2.58 Å and 4 Fr at 3.82 Å"}, "lowest_mixture_of_other_formulas": [{"formula": "FrTaBr6", "space_group": "C2/c", "share_of_atoms": 0.556, "formation_energy_eV_per_atom": -1.357, "structure_is_by_analogy": true}, {"formula": "FrBr", "space_group": "Pm-3m", "share_of_atoms": 0.25, "formation_energy_eV_per_atom": -1.992, "structure_is_by_analogy": true}, {"formula": "Fr2Ta3Br9", "space_group": "C2/m", "share_of_atoms": 0.194, "formation_energy_eV_per_atom": -1.316, "structure_is_by_analogy": true}], "energy_above_that_mixture_meV_per_atom": -35}, "structure": {"cell": {"a": 10.806}, "sites": [["Fr", "8c", 0.25, 0.25, 0.25], ["Ta", "4a", 0, 0, 0], ["Br", "24e", 0.2383, 0, 0]], "relaxed_in": "r²SCAN+rVV10", "before_relaxation": {"source": "a guess, made by putting other elements into another crystal's structure, with its cell estimated from like compounds, by learned potentials and a fit to DFT's volumes", "space_group": "Fm-3m", "cell": {"a": 10.903}, "sites": [["Fr", "8c", 0.25, 0.25, 0.25], ["Ta", "4a", 0, 0, 0], ["Br", "24e", 0.2383, 0, 0]]}}, "notes_on_the_results": {"notes": ["The relaxed crystal is itself among the listed phases, one built by analogy with a form of Cs₂TaCl₆.", "A distortion to a lower symmetry strains the crystal by up to 0.6% and shifts atoms by up to 0.02 Å, which is averaged out in the structure that is given.", "The band gap is indirect, from a point near k = (0.89, 0.51, 0.06) to Γ. Both edges of the gap belong to the majority spin. The least direct gap within one spin lies at a point near k = (0.57, 0.29, 0.29). Here k is in the reciprocal axes of the conventional cell."]}, "run_times": {"relaxation_and_ground_state": ["The learned potential PET-MAD, first guess at the structure, which DFT may not use (9 atoms): 17 s on 4 vCPUs (AMD EPYC).", "r²SCAN+rVV10 single point, 13 runs (9 atoms): from 13 s (5×5×5 k-mesh, light settings) to 60 s (5×5×5 k-mesh, spin-polarised) on 4 vCPUs (Intel Xeon), summing to 6.7 min.", "r²SCAN+rVV10 single point, 7 runs (spin-polarised): from 10 s (18 atoms, 54 k-points, light settings) to 3.9 min (36 atoms, 64 k-points, light settings) on 16 vCPUs, summing to 6.0 min.", "r²SCAN+rVV10 relaxation, 8 runs (spin-polarised): from 32 s (9 atoms, 5×5×5 k-mesh, 5 steps) to 19 min (36 atoms, 16 k-points, 12 steps) on 16 vCPUs, summing to 37 min.", "r²SCAN+rVV10 single point with band energies, 3 runs (9 atoms, 5×5×5 k-mesh, spin-polarised): from 19 s (bands at 29 k-points) to 32 s (bands at 61 k-points) on 16 vCPUs (Intel Xeon), summing to 80 s.", "r²SCAN+rVV10 single point with band energies (9 atoms, 50 k-points, bands at 14 k-points, spin-polarised): 84 s on 4 vCPUs (Intel Xeon).", "r²SCAN+rVV10+SOC single point with band energies (9 atoms, 50 k-points, bands at 14 k-points): 62 s on 16 vCPUs (AMD EPYC).", "Together these used 13 vCPU-hours."]}}